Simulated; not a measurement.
{"formula": "FrYSiS4", "space_group": "P2_12_12_1", "property": "Bader charges", "method": {"name": "r²SCAN+rVV10, with Bader's analysis of the density", "program": "our DFT code", "known_error": "In our tests on over 100 crystals, our DFT code's and VASP's mean charges of an element differed by 0.01 e in the median, and by about 0.3 e at most, in perchlorates, where our DFT code's match a calculation with all the electrons."}, "notes": ["A Bader charge is not an oxidation state: in a salt it's usually smaller, and in an alloy it also counts how the atoms share the space.", "Our own script averages the atoms' charges, and gives any maximum of the density on a bond between two like atoms of a non-metal or metalloid to those atoms.", "The values leave out spin–orbit coupling.", "The remaining notes are on the crystal's structure and ground state.", "Nearly all the compounds of Fr from which the hull is built are copies of like elements' compounds, so a missing competing phase is likelier than usual.", "The gap in r²SCAN+rVV10 is typically 20 to 30% too narrow, by our tests."], "structure": {"cell": {"a": 6.313, "b": 6.692, "c": 17.888}, "sites": [["Fr", "4a", -0.0051, 0.0109, 0.4689], ["Y", "4a", 0.208, 0.0173, 0.7286], ["Si", "4a", 0.2105, 0.5213, 0.3318], ["S", "4a", 0.0553, 0.0161, 0.0978], ["S", "4a", 0.0663, 0.2466, 0.8523], ["S", "4a", 0.1036, 0.7435, 0.8431], ["S", "4a", 0.1092, 0.575, 0.2206]], "relaxed_in": "r²SCAN+rVV10", "starting_structure": "a guess, made by putting other elements into another crystal's structure, with its cell estimated from like compounds, by learned potentials and a fit to DFT's volumes"}, "values": {"mean_charges_e": {"Fr": 0.85, "Y": 2.06, "Si": 2.71, "S": -1.4}, "mean_basin_volumes_Å3": {"Fr": 42.4, "Y": 14.7, "Si": 5.4, "S": 31.6}}, "ground_state": {"method": "r²SCAN+rVV10", "program": "our DFT code", "energy_above_hull_meV_per_atom": 0, "magnetic_order": "none"}, "run_times": {"this_property": ["Our DFT code, r²SCAN+rVV10 single point with Bader charges (28 atoms, 60 k-points): 55 s on 16 vCPUs (Intel Xeon)."]}}